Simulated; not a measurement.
{"series": "Wet etching by F⁻, with 3 further water molecules: Ge–OGeH₃, with GeH₃ or OH on the centre", "what_changes": "the number of OH groups on the centre", "about": "These values are gathered from the members' own records, and the series may have further members that aren't given here. A pair of members is compared in the methods that have both. The methods disagree on it if two put it in opposite orders, each by more than any stated margin, and it's otherwise too close to tell if one is within that margin. Signs are counted likewise. A percentage is null where the mean size is within the margin. Agreement between methods doesn't show that they're right.", "quantities": [{"quantity": "the free-energy barrier at 25 °C, in kJ/mol, as the largest rise from the separate reactants, their complex or an intermediate", "methods_and_checks": ["Each cluster is a free molecule, whose name gives the bond that breaks after a dash, or as atoms 1 and 2 of its SMILES, and one step's rate isn't a film's etch rate. The functionals' values are def2-TZVPD single points by PySCF 2.15.1, in SMD water unless another continuum is named, on B3LYP-D4's structures, which a learned potential proposed, and with B3LYP-D4's vibrations. Any CCSD(T) is Psi4 1.11's DLPNO, with MP2's correction to the basis limit and ωB97M-V's solvation. The separate reactants are the cluster alone, and the etchant with its waters, each at 1 mol/L but for water, which is pure. Every method's barrier is along the path whose top is the lowest found by ωB97M-V, though it may start from a minimum beside that path, and every method's highest free energy is on that same path, which needn't be the lowest by the other methods. These calculations missed their check against measurements. ωB97M-V's barriers are 13 kJ/mol (17%) off on average for molecules in water, and order 49 of 53 clearly different pairs rightly, but its differences are about as far off as the measured ones are large. Against films' etch rates it's 27 kJ/mol (30%) off for Si, Ge and their compounds, and 44 (54%) too low for metals' oxides. It orders only 24 of 35 clear pairs of films rightly, and wrongly makes nitride faster than silica in dilute HF, and Ge slower than Si in H₂O₂."], "members": [{"member": "Ge(GeH₃)₃–OGeH₃", "note": "Associative. Its record lists a doubt.", "ωB97M-V": 84.2, "PBE0-D3(BJ)": 84.0, "r²SCAN-D4": 77.3, "LC-ωPBE-D3(BJ)": 90.0, "ωB97M-V in C-PCM": 84.1}, {"member": "Ge(GeH₃)₂(OH)–OGeH₃", "note": "Associative.", "ωB97M-V": 77.1, "PBE0-D3(BJ)": 76.0, "r²SCAN-D4": 65.3, "LC-ωPBE-D3(BJ)": 83.3, "ωB97M-V in C-PCM": 59.0}, {"member": "Ge(GeH₃)(OH)₂–OGeH₃", "note": "Associative.", "ωB97M-V": 76.8, "PBE0-D3(BJ)": 73.8, "r²SCAN-D4": 63.1, "LC-ωPBE-D3(BJ)": 83.6, "ωB97M-V in C-PCM": 59.8}, {"member": "Ge(OH)₃–OGeH₃", "note": "Associative.", "ωB97M-V": 73.2, "PBE0-D3(BJ)": 71.5, "r²SCAN-D4": 59.9, "LC-ωPBE-D3(BJ)": 80.0, "ωB97M-V in C-PCM": 62.2}], "agreement": {"margin": 4.0, "all methods": {"on_each_member's_sign": {"agree": 4, "disagree": 0}, "on_each_pair's_order": {"agree": 3, "disagree": 0, "too_close_to_tell": 3}}, "PBE0-D3(BJ) against ωB97M-V": {"on_each_member's_sign": {"agree": 4, "disagree": 0}, "on_each_pair's_order": {"agree": 3, "disagree": 0, "too_close_to_tell": 3}, "mean_difference": -1.5, "mean_absolute_difference_as_percent_of_the_mean_size": 1.9, "mean_absolute_difference_in_changes_between_members_as_percent_of_their_mean_size": 27.0}, "r²SCAN-D4 against ωB97M-V": {"on_each_member's_sign": {"agree": 4, "disagree": 0}, "on_each_pair's_order": {"agree": 3, "disagree": 0, "too_close_to_tell": 3}, "mean_difference": -11.4, "mean_absolute_difference_as_percent_of_the_mean_size": 14.7, "mean_absolute_difference_in_changes_between_members_as_percent_of_their_mean_size": 65.8}, "LC-ωPBE-D3(BJ) against ωB97M-V": {"on_each_member's_sign": {"agree": 4, "disagree": 0}, "on_each_pair's_order": {"agree": 3, "disagree": 0, "too_close_to_tell": 3}, "mean_difference": 6.4, "mean_absolute_difference_as_percent_of_the_mean_size": 8.2, "mean_absolute_difference_in_changes_between_members_as_percent_of_their_mean_size": 10.8}, "ωB97M-V in C-PCM against ωB97M-V": {"on_each_member's_sign": {"agree": 4, "disagree": 0}, "on_each_pair's_order": {"agree": 3, "disagree": 0, "too_close_to_tell": 3}, "mean_difference": -11.6, "mean_absolute_difference_as_percent_of_the_mean_size": 14.8, "mean_absolute_difference_in_changes_between_members_as_percent_of_their_mean_size": 180.2}}}, {"quantity": "the path's highest free energy above the separate reactants at 25 °C, in kJ/mol", "methods_and_checks": ["Each cluster is a free molecule, whose name gives the bond that breaks after a dash, or as atoms 1 and 2 of its SMILES, and one step's rate isn't a film's etch rate. The functionals' values are def2-TZVPD single points by PySCF 2.15.1, in SMD water unless another continuum is named, on B3LYP-D4's structures, which a learned potential proposed, and with B3LYP-D4's vibrations. Any CCSD(T) is Psi4 1.11's DLPNO, with MP2's correction to the basis limit and ωB97M-V's solvation. The separate reactants are the cluster alone, and the etchant with its waters, each at 1 mol/L but for water, which is pure. Every method's barrier is along the path whose top is the lowest found by ωB97M-V, though it may start from a minimum beside that path, and every method's highest free energy is on that same path, which needn't be the lowest by the other methods. These calculations missed their check against measurements. ωB97M-V's barriers are 13 kJ/mol (17%) off on average for molecules in water, and order 49 of 53 clearly different pairs rightly, but its differences are about as far off as the measured ones are large. Against films' etch rates it's 27 kJ/mol (30%) off for Si, Ge and their compounds, and 44 (54%) too low for metals' oxides. It orders only 24 of 35 clear pairs of films rightly, and wrongly makes nitride faster than silica in dilute HF, and Ge slower than Si in H₂O₂."], "members": [{"member": "Ge(GeH₃)₃–OGeH₃", "ωB97M-V": 84.2, "PBE0-D3(BJ)": 84.0, "r²SCAN-D4": 77.3, "LC-ωPBE-D3(BJ)": 90.0, "ωB97M-V in C-PCM": 84.1}, {"member": "Ge(GeH₃)₂(OH)–OGeH₃", "ωB97M-V": 77.1, "PBE0-D3(BJ)": 76.0, "r²SCAN-D4": 65.3, "LC-ωPBE-D3(BJ)": 83.3, "ωB97M-V in C-PCM": 59.0}, {"member": "Ge(GeH₃)(OH)₂–OGeH₃", "ωB97M-V": 76.8, "PBE0-D3(BJ)": 73.8, "r²SCAN-D4": 63.1, "LC-ωPBE-D3(BJ)": 83.6, "ωB97M-V in C-PCM": 59.8}, {"member": "Ge(OH)₃–OGeH₃", "ωB97M-V": 73.2, "PBE0-D3(BJ)": 71.5, "r²SCAN-D4": 59.9, "LC-ωPBE-D3(BJ)": 80.0, "ωB97M-V in C-PCM": 62.2}], "agreement": {"margin": 4.0, "all methods": {"on_each_member's_sign": {"agree": 4, "disagree": 0}, "on_each_pair's_order": {"agree": 3, "disagree": 0, "too_close_to_tell": 3}}, "PBE0-D3(BJ) against ωB97M-V": {"on_each_member's_sign": {"agree": 4, "disagree": 0}, "on_each_pair's_order": {"agree": 3, "disagree": 0, "too_close_to_tell": 3}, "mean_difference": -1.5, "mean_absolute_difference_as_percent_of_the_mean_size": 1.9, "mean_absolute_difference_in_changes_between_members_as_percent_of_their_mean_size": 27.0}, "r²SCAN-D4 against ωB97M-V": {"on_each_member's_sign": {"agree": 4, "disagree": 0}, "on_each_pair's_order": {"agree": 3, "disagree": 0, "too_close_to_tell": 3}, "mean_difference": -11.4, "mean_absolute_difference_as_percent_of_the_mean_size": 14.7, "mean_absolute_difference_in_changes_between_members_as_percent_of_their_mean_size": 65.8}, "LC-ωPBE-D3(BJ) against ωB97M-V": {"on_each_member's_sign": {"agree": 4, "disagree": 0}, "on_each_pair's_order": {"agree": 3, "disagree": 0, "too_close_to_tell": 3}, "mean_difference": 6.4, "mean_absolute_difference_as_percent_of_the_mean_size": 8.2, "mean_absolute_difference_in_changes_between_members_as_percent_of_their_mean_size": 10.8}, "ωB97M-V in C-PCM against ωB97M-V": {"on_each_member's_sign": {"agree": 4, "disagree": 0}, "on_each_pair's_order": {"agree": 3, "disagree": 0, "too_close_to_tell": 3}, "mean_difference": -11.6, "mean_absolute_difference_as_percent_of_the_mean_size": 14.8, "mean_absolute_difference_in_changes_between_members_as_percent_of_their_mean_size": 180.2}}}]}